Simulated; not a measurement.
{"solid": "Ni3P", "about": "A crystal that was tested as a rival to conductors in their atomic layer deposition. It may be unstable, or no solid at these temperatures. It was relaxed from a database's structure, with no shaking. No other forms were searched, so this needn't be the lowest or the usual one.", "method": "Plane-wave PAW DFT, with no Hubbard U or spin–orbit coupling. rev-vdW-DF2 made the structures, and the other functionals are single points on those. Each energy had a search for lower electronic states, and is extrapolated to no smearing. optB88-vdW is close kin to rev-vdW-DF2, so their agreement shows little, and RPBE has no dispersion, which leaves layered and molecular crystals strained or unbound. Every functional's thermal terms come from rev-vdW-DF2's harmonic phonons (by phonopy), at a fixed volume, with no electronic, magnetic or configurational entropy. Melting, sublimation and other changes of phase are ignored.", "lab_check": "This sort of solid hasn't been checked against measurements here.", "formation_in_eV_an_atom": {"from": "solid Ni and black phosphorus", "static_energy": {"rev-vdW-DF2": -0.44, "r²SCAN+rVV10": -0.445, "optB88-vdW": -0.395, "RPBE": -0.427}, "agreement_on_that": "The methods agree on the sign, and range over 0.05 eV an atom, or 12% of their mean.", "enthalpy_at_298_K": {"rev-vdW-DF2": -0.44, "r²SCAN+rVV10": -0.445, "optB88-vdW": -0.395, "RPBE": -0.427}, "free_energy_at_200_°C": {"rev-vdW-DF2": -0.445, "r²SCAN+rVV10": -0.45, "optB88-vdW": -0.401, "RPBE": -0.432}, "free_energy_at_300_°C": {"rev-vdW-DF2": -0.446, "r²SCAN+rVV10": -0.451, "optB88-vdW": -0.402, "RPBE": -0.433}, "free_energy_at_400_°C": {"rev-vdW-DF2": -0.447, "r²SCAN+rVV10": -0.452, "optB88-vdW": -0.403, "RPBE": -0.434}}, "in_rev-vdW-DF2": {"space_group": "I-4 (82)", "volume_in_Å³_an_atom": 10.86, "shortest_distances_in_Å": {"Ni–Ni": 2.422, "Ni–P": 2.208}, "structure": {"cell": {"a_Å": 6.678, "b_Å": 6.678, "c_Å": 6.678, "alpha": 96.118, "beta": 96.118, "gamma": 141.891}, "fractional_positions": "Ni 0.4432 0.8414 0.3326; Ni 0.8894 0.5568 0.3982; Ni 0.1586 0.4912 0.6018; Ni 0.5088 0.1106 0.6674; Ni 0.0347 0.4234 0.9479; Ni 0.9132 0.9653 0.3887; Ni 0.5766 0.5244 0.6113; Ni 0.4756 0.0868 0.0521; Ni 0.6289 0.8175 0.9647; Ni 0.3358 0.3711 0.1886; Ni 0.1825 0.1472 0.8114; Ni 0.8528 0.6642 0.0353; P 0.9320 0.2654 0.2367; P 0.3048 0.0680 0.3334; P 0.7346 0.9713 0.6666; P 0.0287 0.6952 0.7633"}, "phonons": {"atoms_in_the_supercell": 48, "highest_in_cm⁻¹_with_no_LO–TO_splitting": 409, "zero_point_energy_in_eV_an_atom": 0.041, "entropy_at_298_K_in_J/K_a_mole_of_formula_units": 109.7}}, "run_times": ["rev-vdW-DF2 relaxation of a crystal (16 atoms): 24 s on 16 vCPUs (AMD EPYC).", "rev-vdW-DF2 single point, with a search for lower electronic states (16 atoms): 46 s on 16 vCPUs (AMD EPYC).", "r²SCAN+rVV10 single point, with a search for lower electronic states (16 atoms): 90 s on 16 vCPUs (AMD EPYC).", "optB88-vdW single point, with a search for lower electronic states (16 atoms): 55 s on 16 vCPUs (AMD EPYC).", "RPBE single point, with a search for lower electronic states (16 atoms): 47 s on 16 vCPUs (AMD EPYC).", "rev-vdW-DF2 forces for phonopy's finite displacements, in the DFT code (48 atoms): 425 s on 16 vCPUs (AMD EPYC)."]}